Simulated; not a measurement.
{"material": "R3m Ga₃PO₇(11-20) on Pmn2₁ AgCu₂PS₄(010)", "family": "junctions of semiconductors and insulators", "design": {"substrate": "AgCu2PS4", "film": "Ga3PO7", "fit": 1}, "method": "One abrupt interface between two stoichiometric slabs in vacuum, at 0 K, with the film strained to the substrate. Indices are on the axes of each space group's standard setting. Each crystal was relaxed beforehand in r²SCAN+rVV10 in VASP. The learned potential PET-MAD ranked its faces and endings, and with D3 chose the arrangement, and but for magnetic metals and some other magnets set the film's thinning and inner displacements and each slab's far face, which DFT holds as they are. r²SCAN+rVV10 in our DFT code (PAW, 480 eV, dipole correction) relaxed up to 6 Å on each side of the interface, and the same atoms of each slab alone, for up to three pairs of endings. The values are those of the pair with the highest work of separation less the cost of its two cuts, which is the potential's less what the bare slabs gain in DFT. Band edges are those of the unstrained bulk crystals in HSE06, plus any spin–orbit shift from r²SCAN in VASP, lined up by the atoms' potentials in each slab's middle, and followed to the interface along any field there.", "check_against_measurements": {"summary": "The valence offsets were compared with published measurements on 103 pairs, whatever face was measured, and the conduction offsets on 40, many of them derived from measured gaps. They were 0.91 and 0.93 eV off (root mean square). Half of the valence offsets were within 0.38 eV, but 19 missed by over 1 eV, and the worst by 3.9 eV. Sorted afterwards, those with a face that is said to be made neutral by a partly filled plane, or with a warning of a field, did no better than predicting no change, and those with a gap of over 6 eV were about 1.2 eV off. The work and the dipole are unchecked. About a fifth of the library was added after this comparison: most of its magnets, ordered alloys and semimetals, every crystal of over 24 atoms, and those with Pr, Nd or a noble gas.", "properties": {"valence offset": {"bar": "missed, with a mean error in a change of 0.92 eV, against a bar of 0.35 and 1.76 for predicting no change", "least_change_taken_as_resolved": "0.95 eV"}, "conduction offset": {"bar": "missed, with a mean error in a change of 0.70 eV, against a bar of 0.35 and 1.42 for predicting no change", "least_change_taken_as_resolved": "0.95 eV"}}}, "warnings": ["Nothing tests how far the two crystals would react in time, or whether this interface could be grown. Other faces, endings or oxygen contents can give very different values."], "caution": "Some of these results are doubtful; see the notes after them.", "substrate": {"formula": "AgCu2PS4", "space_group": "Pmn2_1", "lattice_lengths_A": [7.581, 6.244, 6.148], "face": "(010)", "cells_in_the_ending": 1, "outer_planes_before_relaxing": "Cu₂S₂, PS at 0.8 Å, AgS at 1.2 Å, AgS at 3.0 Å", "on_the_relaxed_bare_face": "each element's outermost atom lies at a depth of 0.0 Å for S, 0.8 Å for Cu, 0.9 Å for P and 1.2 Å for Ag", "hse06_gap_eV": 2.49, "r2scan_rvv10_gap_without_spin_orbit_coupling_eV": 1.58, "spin_orbit_coupling_included": true, "bare_ionisation_energy_eV": 5.96, "bare_electron_affinity_eV": 3.46}, "film": {"formula": "Ga3PO7", "space_group": "R3m", "lattice_lengths_A": [7.89, 7.89, 6.735], "face": "(11-20)", "cells_in_the_ending": 1, "outer_planes_before_relaxing": "GaO₂, GaPO₃ at 1.5 Å, GaO₂ at 3.0 Å", "on_the_relaxed_bare_face": "each element's outermost atom lies at a depth of 0.0 Å for O, 0.4 Å for Ga and 1.8 Å for P", "note": "The lattice lengths are the unstrained crystal's, and the bare levels the strained film's.", "hse06_gap_eV": 5.47, "r2scan_rvv10_gap_without_spin_orbit_coupling_eV": 4.2, "spin_orbit_coupling_included": true, "bare_ionisation_energy_eV": 8.42, "bare_electron_affinity_eV": 2.95}, "fit": "3 cells of Ga₃PO₇(11-20) on 2 of AgCu₂PS₄(010), with [1-10-4] along [101], in 93.2 Å² and 261 atoms; the film is strained by +4.5% and −3.1% in the plane and +0.3% along its normal", "values": {"valence_offset_eV": -2.42, "conduction_offset_eV": 0.55, "work_of_separation_J_per_m2": 0.59, "shortest_distance_across_A": 1.99, "interface_dipole_eV": 0.04, "alignment": "straddling (type I), with the lower conduction edge in AgCu₂PS₄ and the higher valence edge in AgCu₂PS₄"}, "standard_errors": {}, "definitions": {"valence_offset_eV": "The film's valence edge less the substrate's.", "conduction_offset_eV": "The film's conduction edge less the substrate's.", "work_of_separation_J_per_m2": "The energy to part the interface into two relaxed slabs, with the film still strained.", "shortest_distance_across_A": "The shortest distance between an atom of the substrate and one of the film.", "interface_dipole_eV": "How far joining raises the film's levels against the substrate's, from where a common vacuum level puts them."}, "search": ["the learned potential PET-MAD, with D3's dispersion, relaxed 32 placings of 2 pairs of endings, and has a work of separation of 0.60 J/m² for this one", "AgCu₂PS₄ ends, before relaxing and in one cell of its face, in Cu₂S₂, PS at 0.8 Å, AgS at 1.2 Å, AgS at 3.0 Å", "Ga₃PO₇ ends, before relaxing and in one cell of its face, in GaO₂, GaPO₃ at 1.5 Å, GaO₂ at 3.0 Å"], "other_endings": ["in the same DFT with Ga₃PO₇ ending in Ga, O₂ at 1.0 Å, GaPO₃ at 2.4 Å, which ranks 0.09 J/m² behind: valence offset −2.19 eV, conduction offset +0.78 eV, dipole +1.04 eV and work of separation 0.93 J/m², with a bare ionisation energy of 9.19 eV for Ga₃PO₇ and O–Cu nearest across (its joined cell's furthest atom, of Cu, moved 1.73 Å; less sure, for a rearranged joined cell, a rearranged bare slab and the start of a reaction or of mixing)"], "bonding": "shortest distance across 1.99 Å (O–Cu, the film's atom first); contacts within 1.17 times their covalent radii and 0.7 Å of both atoms' shortest: O–Cu 5.4 per nm² at 1.99–2.07 Å, Ga–S 3.2 per nm² at 2.28–2.36 Å", "structure": {"cell_A": [[6.148, 7.581, 0.0], [-6.148, 7.581, 0.0], [0.0, 0.0, 50.4]], "symbols": "S S Cu Cu S P Ag S S Ag P S Cu Cu S S S S Cu Cu S P Ag S S Ag P S Cu Cu S S S S Cu Cu S P Ag S S Ag P S Cu Cu S S S S Cu Cu S P Ag S S Ag P S Cu Cu S S S S Cu Cu S P Ag S S Ag P S Cu Cu S S S S Cu Cu S P Ag S S Ag P S Cu Cu S S Ga O O Ga P O O O O O Ga Ga O O Ga P O O O O O Ga Ga O O Ga P O O O O O Ga Ga O O Ga P O O O O O Ga Ga O O Ga P O O O O O Ga Ga O O Ga P O O O O O Ga Ga O O Ga P O O O O O Ga Ga O O Ga P O O O O O Ga Ga O O Ga P O O O O O Ga Ga O O Ga P O O O O O Ga Ga O O Ga P O O O O O Ga Ga O O Ga P O O O O O Ga Ga O O Ga P O O O O O Ga Ga O O Ga P O O O O O Ga Ga O O Ga P O O O O O Ga", "substrate_atoms": 96, "positions_from_the_learned_potential_A": [[-0.81, 9.71, 6.59], [-0.81, 13.06, 6.6], [-2.88, 9.57, 7.39], [3.26, 5.6, 7.39], [2.01, 3.8, 7.09], [-0.05, 11.38, 7.49], [6.08, 7.6, 7.83], [-3.68, 7.59, 8.01], [-0.53, 11.37, 9.55], [3.07, 3.79, 9.56], [-3.1, 7.58, 10.0], [-1.04, 7.58, 10.2], [0.01, 1.93, 10.73], [0.01, 5.64, 10.73], [-3.87, 9.28, 10.9], [2.28, 5.89, 10.9], [-0.79, 9.7, 12.89], [-0.79, 13.05, 12.89], [-3.04, 9.46, 13.04], [3.1, 5.71, 13.04], [2.03, 3.79, 13.63], [-0.02, 11.37, 13.84], [-6.14, 7.58, 14.08], [-3.64, 7.58, 14.19], [-0.56, 11.37, 15.84], [-3.06, 11.37, 15.94], [-3.1, 7.58, 16.19], [-1.04, 7.58, 16.39], [0.03, 1.92, 16.99], [0.03, 5.67, 16.99], [-3.86, 9.26, 17.13], [2.29, 5.91, 17.13], [-0.75, 9.73, 19.16], [-0.76, 13.02, 19.16], [-3.01, 9.45, 19.27], [3.13, 5.69, 19.26], [2.02, 3.78, 19.77], [0.04, 11.38, 20.16], [-5.98, 7.59, 20.12], [-3.53, 7.58, 20.44], [-0.33, 11.23, 22.2], [-2.77, 11.51, 21.92], [-2.99, 7.59, 22.46], [-0.96, 7.41, 22.69], [-0.01, 1.76, 23.25], [-0.04, 5.5, 23.4], [-3.87, 9.47, 23.03], [2.23, 5.8, 23.02], [-0.81, 2.13, 6.59], [-0.81, 5.48, 6.6], [3.26, 9.57, 7.39], [-2.89, 5.6, 7.39], [2.01, 11.38, 7.09], [-0.05, 3.8, 7.49], [-0.06, 7.6, 7.83], [2.46, 7.59, 8.01], [-0.53, 3.79, 9.55], [-3.07, 3.79, 9.56], [3.05, 7.58, 10.0], [5.11, 7.58, 10.2], [0.01, 9.52, 10.73], [0.01, 13.23, 10.73], [2.28, 9.28, 10.9], [-3.87, 5.89, 10.9], [-0.79, 2.12, 12.89], [-0.79, 5.47, 12.89], [3.1, 9.46, 13.04], [-3.04, 5.71, 13.04], [2.03, 11.37, 13.63], [-0.02, 3.79, 13.84], [0.01, 7.58, 14.08], [2.51, 7.58, 14.19], [-0.56, 3.79, 15.84], [-3.06, 3.79, 15.94], [3.05, 7.58, 16.19], [5.11, 7.58, 16.39], [0.03, 9.5, 16.99], [0.03, 13.25, 16.99], [2.29, 9.26, 17.13], [-3.86, 5.91, 17.13], [-0.78, 2.13, 19.12], [-0.78, 5.44, 19.17], [3.13, 9.55, 19.22], [-3.04, 5.7, 19.25], [2.11, 11.4, 19.99], [-0.02, 3.77, 20.14], [-0.06, 7.58, 20.33], [2.44, 7.64, 20.2], [-0.59, 3.68, 22.16], [3.02, 11.2, 22.38], [3.02, 7.44, 22.14], [5.06, 7.53, 22.31], [0.1, 9.11, 24.02], [-0.71, 13.08, 23.35], [2.28, 8.94, 23.45], [-4.13, 6.03, 23.31], [4.68, 7.87, 43.41], [4.48, 6.19, 43.81], [0.28, 10.89, 43.43], [4.31, 5.5, 42.13], [0.83, 11.35, 42.05], [2.27, 11.83, 42.18], [3.58, 8.9, 42.38], [-0.1, 12.48, 41.58], [0.91, 10.19, 41.06], [4.46, 6.72, 40.76], [3.01, 7.93, 40.76], [-0.01, 9.12, 39.85], [1.51, 13.0, 39.67], [-2.21, 11.65, 39.64], [1.24, 11.79, 38.32], [-2.19, 12.39, 38.32], [-0.74, 13.03, 38.32], [0.22, 10.25, 38.32], [2.98, 11.03, 38.31], [-2.23, 11.55, 37.07], [1.39, 12.9, 36.81], [-0.02, 9.15, 36.79], [3.05, 7.89, 35.88], [4.47, 6.57, 35.86], [0.85, 10.29, 35.62], [4.32, 5.47, 34.36], [0.89, 11.13, 34.36], [2.33, 11.77, 34.36], [3.3, 8.99, 34.36], [-0.1, 12.29, 34.36], [0.84, 10.29, 33.11], [4.47, 6.58, 32.86], [3.05, 7.89, 32.84], [-0.02, 9.15, 31.93], [1.39, 12.89, 31.91], [-2.23, 11.56, 31.66], [1.24, 11.79, 30.4], [-2.19, 12.39, 30.4], [-0.74, 13.03, 30.4], [0.22, 10.25, 30.4], [2.98, 11.03, 30.4], [-2.22, 11.58, 29.12], [1.42, 12.97, 28.99], [0.01, 9.16, 28.88], [3.03, 7.9, 28.01], [4.36, 6.56, 28.01], [0.94, 10.03, 27.48], [4.28, 5.36, 26.58], [0.74, 11.18, 26.5], [2.13, 11.93, 26.51], [3.47, 8.89, 26.43], [-0.27, 12.16, 27.06], [0.49, 10.83, 25.05], [4.59, 6.22, 24.99], [3.41, 7.63, 25.07], [-1.47, 10.4, 43.41], [-1.67, 8.72, 43.81], [0.28, 5.84, 43.43], [-1.84, 8.03, 42.13], [0.83, 6.3, 42.05], [2.27, 6.78, 42.18], [-2.57, 11.43, 42.38], [-0.1, 7.42, 41.58], [0.91, 5.13, 41.06], [-1.69, 9.25, 40.76], [-3.14, 10.46, 40.76], [-0.01, 4.06, 39.85], [1.51, 7.94, 39.67], [-2.21, 6.59, 39.64], [1.24, 6.73, 38.32], [-2.19, 7.34, 38.32], [-0.74, 7.98, 38.32], [0.22, 5.2, 38.32], [2.98, 5.97, 38.31], [-2.23, 6.5, 37.07], [1.39, 7.84, 36.81], [-0.02, 4.1, 36.79], [-3.1, 10.42, 35.88], [-1.68, 9.1, 35.86], [0.85, 5.24, 35.62], [-1.83, 8.0, 34.36], [0.89, 6.08, 34.36], [2.33, 6.71, 34.36], [-2.85, 11.52, 34.36], [-0.1, 7.24, 34.36], [0.84, 5.24, 33.11], [-1.68, 9.1, 32.86], [-3.1, 10.42, 32.84], [-0.02, 4.1, 31.93], [1.39, 7.84, 31.91], [-2.23, 6.5, 31.66], [1.24, 6.73, 30.4], [-2.19, 7.34, 30.4], [-0.74, 7.98, 30.4], [0.22, 5.2, 30.4], [2.98, 5.97, 30.4], [-2.19, 6.55, 29.11], [1.41, 7.85, 28.92], [-0.03, 4.08, 28.86], [-3.11, 10.38, 28.03], [-1.68, 9.12, 27.99], [0.95, 5.22, 27.76], [-1.66, 7.92, 26.58], [0.87, 5.99, 26.44], [2.35, 6.58, 26.32], [-2.9, 11.39, 26.39], [0.05, 7.28, 26.57], [0.47, 5.13, 25.28], [-1.59, 8.96, 25.08], [-3.0, 10.06, 25.1], [-1.47, 5.35, 43.41], [-1.67, 3.67, 43.81], [0.28, 0.78, 43.43], [-1.84, 2.98, 42.13], [0.83, 1.24, 42.05], [-3.88, 9.3, 42.18], [-2.57, 6.37, 42.38], [-0.1, 2.37, 41.58], [-5.24, 7.66, 41.06], [-1.69, 4.2, 40.76], [-3.14, 5.4, 40.76], [-0.01, 14.17, 39.85], [1.51, 2.89, 39.67], [3.93, 9.12, 39.64], [1.24, 1.68, 38.32], [3.96, 9.87, 38.32], [-0.74, 2.92, 38.32], [-5.92, 7.73, 38.32], [-3.17, 8.5, 38.31], [3.92, 9.03, 37.07], [1.39, 2.79, 36.81], [-0.02, 14.21, 36.79], [-3.1, 5.36, 35.88], [-1.68, 4.05, 35.86], [-5.3, 7.77, 35.62], [-1.83, 2.94, 34.36], [-5.26, 8.6, 34.36], [-3.81, 9.24, 34.36], [-2.85, 6.46, 34.36], [-0.1, 2.18, 34.36], [-5.3, 7.76, 33.11], [-1.68, 4.05, 32.86], [-3.1, 5.36, 32.84], [-0.02, 14.21, 31.93], [1.39, 2.78, 31.91], [3.92, 9.03, 31.66], [1.24, 1.68, 30.4], [3.96, 9.87, 30.4], [-0.74, 2.92, 30.4], [-5.92, 7.73, 30.4], [-3.17, 8.5, 30.4], [3.93, 9.07, 29.12], [1.44, 2.8, 28.96], [-0.08, 14.2, 28.87], [-3.13, 5.37, 28.04], [-1.73, 4.11, 27.93], [-5.49, 7.59, 27.44], [-1.78, 2.95, 26.45], [0.66, 1.15, 26.44], [-3.96, 9.13, 26.43], [-2.72, 6.44, 26.47], [-0.09, 2.4, 26.94], [0.17, 0.82, 25.05], [-1.98, 3.79, 24.84], [-3.01, 5.23, 25.12]], "relaxed_positions_A": [[-0.81, 9.71, 6.59], [-0.81, 13.06, 6.6], [-2.88, 9.57, 7.39], [3.26, 5.6, 7.39], [2.01, 3.8, 7.09], [-0.05, 11.38, 7.49], [6.08, 7.6, 7.83], [-3.68, 7.59, 8.01], [-0.53, 11.37, 9.55], [3.07, 3.79, 9.56], [-3.1, 7.58, 10.0], [-1.04, 7.58, 10.2], [0.01, 1.93, 10.73], [0.01, 5.64, 10.73], [-3.87, 9.28, 10.9], [2.28, 5.89, 10.9], [-0.79, 9.7, 12.89], [-0.79, 13.05, 12.89], [-3.04, 9.46, 13.04], [3.1, 5.71, 13.04], [2.03, 3.79, 13.63], [-0.02, 11.37, 13.84], [-6.14, 7.58, 14.08], [-3.64, 7.58, 14.19], [-0.56, 11.37, 15.84], [-3.06, 11.37, 15.94], [-3.1, 7.58, 16.19], [-1.04, 7.58, 16.39], [0.03, 1.92, 16.99], [0.03, 5.67, 16.99], [-3.86, 9.26, 17.13], [2.29, 5.91, 17.13], [-0.75, 9.72, 19.15], [-0.77, 13.03, 19.16], [-3.01, 9.46, 19.28], [3.13, 5.71, 19.26], [2.02, 3.79, 19.77], [0.02, 11.38, 20.16], [-5.99, 7.6, 20.14], [-3.54, 7.58, 20.46], [-0.35, 11.21, 22.19], [-2.78, 11.42, 21.94], [-2.97, 7.56, 22.47], [-0.96, 7.41, 22.72], [-0.04, 1.77, 23.24], [-0.01, 5.49, 23.39], [-3.92, 9.45, 23.08], [2.23, 5.76, 23.01], [-0.81, 2.13, 6.59], [-0.81, 5.48, 6.6], [3.26, 9.57, 7.39], [-2.89, 5.6, 7.39], [2.01, 11.38, 7.09], [-0.05, 3.8, 7.49], [-0.06, 7.6, 7.83], [2.46, 7.59, 8.01], [-0.53, 3.79, 9.55], [-3.07, 3.79, 9.56], [3.05, 7.58, 10.0], [5.11, 7.58, 10.2], [0.01, 9.52, 10.73], [0.01, 13.23, 10.73], [2.28, 9.28, 10.9], [-3.87, 5.89, 10.9], [-0.79, 2.12, 12.89], [-0.79, 5.47, 12.89], [3.1, 9.46, 13.04], [-3.04, 5.71, 13.04], [2.03, 11.37, 13.63], [-0.02, 3.79, 13.84], [0.01, 7.58, 14.08], [2.51, 7.58, 14.19], [-0.56, 3.79, 15.84], [-3.06, 3.79, 15.94], [3.05, 7.58, 16.19], [5.11, 7.58, 16.39], [0.03, 9.5, 16.99], [0.03, 13.25, 16.99], [2.29, 9.26, 17.13], [-3.86, 5.91, 17.13], [-0.78, 2.12, 19.12], [-0.78, 5.45, 19.17], [3.14, 9.57, 19.23], [-3.03, 5.7, 19.25], [2.1, 11.41, 19.99], [-0.03, 3.77, 20.14], [-0.07, 7.59, 20.37], [2.42, 7.66, 20.22], [-0.62, 3.69, 22.15], [2.99, 11.14, 22.38], [3.01, 7.41, 22.15], [5.05, 7.52, 22.33], [0.14, 9.09, 24.03], [-0.76, 13.04, 23.36], [2.28, 8.91, 23.48], [-4.14, 6.0, 23.31], [4.68, 7.86, 43.42], [4.48, 6.19, 43.83], [0.28, 10.89, 43.45], [4.31, 5.49, 42.15], [0.83, 11.34, 42.06], [2.27, 11.82, 42.2], [3.58, 8.89, 42.4], [-0.1, 12.47, 41.6], [0.91, 10.18, 41.08], [4.46, 6.71, 40.77], [3.01, 7.92, 40.77], [-0.01, 9.11, 39.86], [1.51, 12.99, 39.68], [-2.21, 11.64, 39.65], [1.24, 11.78, 38.33], [-2.18, 12.39, 38.33], [-0.74, 13.02, 38.33], [0.23, 10.25, 38.33], [2.98, 11.02, 38.33], [-2.23, 11.55, 37.08], [1.4, 12.89, 36.83], [-0.02, 9.15, 36.81], [3.05, 7.88, 35.9], [4.47, 6.57, 35.88], [0.85, 10.29, 35.63], [4.32, 5.46, 34.37], [0.89, 11.12, 34.38], [2.34, 11.76, 34.37], [3.3, 8.98, 34.37], [-0.1, 12.28, 34.37], [0.84, 10.28, 33.12], [4.47, 6.57, 32.87], [3.05, 7.88, 32.85], [-0.02, 9.15, 31.94], [1.39, 12.88, 31.92], [-2.23, 11.55, 31.68], [1.24, 11.78, 30.42], [-2.18, 12.39, 30.42], [-0.74, 13.02, 30.42], [0.23, 10.25, 30.42], [2.98, 11.02, 30.42], [-2.22, 11.57, 29.14], [1.43, 12.97, 29.01], [0.01, 9.16, 28.89], [3.03, 7.89, 28.02], [4.36, 6.56, 28.03], [0.95, 10.04, 27.52], [4.27, 5.35, 26.6], [0.74, 11.19, 26.53], [2.14, 11.93, 26.54], [3.47, 8.9, 26.47], [-0.27, 12.18, 27.1], [0.47, 10.83, 25.09], [4.59, 6.22, 25.02], [3.46, 7.65, 25.09], [-1.47, 10.39, 43.42], [-1.67, 8.71, 43.83], [0.28, 5.83, 43.45], [-1.84, 8.02, 42.15], [0.83, 6.29, 42.06], [2.27, 6.77, 42.2], [-2.57, 11.42, 42.4], [-0.1, 7.42, 41.6], [0.91, 5.13, 41.08], [-1.69, 9.24, 40.77], [-3.13, 10.45, 40.77], [-0.01, 4.06, 39.86], [1.51, 7.93, 39.68], [-2.21, 6.59, 39.65], [1.24, 6.73, 38.33], [-2.18, 7.33, 38.33], [-0.74, 7.97, 38.33], [0.23, 5.19, 38.33], [2.98, 5.97, 38.33], [-2.23, 6.49, 37.08], [1.4, 7.83, 36.83], [-0.02, 4.09, 36.81], [-3.1, 10.41, 35.9], [-1.68, 9.09, 35.88], [0.85, 5.23, 35.63], [-1.83, 7.99, 34.37], [0.89, 6.07, 34.38], [2.34, 6.7, 34.37], [-2.85, 11.51, 34.37], [-0.1, 7.23, 34.37], [0.84, 5.23, 33.12], [-1.68, 9.1, 32.87], [-3.1, 10.41, 32.85], [-0.02, 4.09, 31.94], [1.39, 7.83, 31.92], [-2.23, 6.5, 31.68], [1.24, 6.73, 30.42], [-2.18, 7.33, 30.42], [-0.74, 7.97, 30.42], [0.23, 5.19, 30.42], [2.98, 5.97, 30.42], [-2.19, 6.54, 29.13], [1.42, 7.86, 28.96], [-0.03, 4.06, 28.86], [-3.11, 10.38, 28.03], [-1.69, 9.12, 28.01], [0.98, 5.21, 27.78], [-1.66, 7.92, 26.6], [0.88, 6.0, 26.48], [2.35, 6.6, 26.35], [-2.88, 11.39, 26.4], [0.04, 7.27, 26.65], [0.47, 5.16, 25.31], [-1.59, 8.95, 25.1], [-3.01, 10.06, 25.11], [-1.47, 5.34, 43.42], [-1.67, 3.66, 43.83], [0.28, 0.78, 43.45], [-1.84, 2.97, 42.15], [0.83, 1.23, 42.06], [-3.88, 9.29, 42.2], [-2.57, 6.37, 42.4], [-0.1, 2.36, 41.6], [-5.24, 7.65, 41.08], [-1.69, 4.19, 40.77], [-3.13, 5.39, 40.77], [-0.01, 14.16, 39.86], [1.51, 2.88, 39.68], [3.94, 9.11, 39.65], [1.24, 1.67, 38.33], [3.96, 9.86, 38.33], [-0.74, 2.91, 38.33], [-5.92, 7.72, 38.33], [-3.17, 8.49, 38.33], [3.92, 9.02, 37.08], [1.4, 2.78, 36.83], [-0.02, 14.2, 36.81], [-3.1, 5.35, 35.9], [-1.68, 4.04, 35.88], [-5.3, 7.76, 35.63], [-1.83, 2.93, 34.37], [-5.26, 8.6, 34.38], [-3.81, 9.23, 34.37], [-2.85, 6.46, 34.37], [-0.1, 2.17, 34.37], [-5.3, 7.75, 33.12], [-1.68, 4.04, 32.87], [-3.1, 5.35, 32.85], [-0.02, 14.2, 31.94], [1.39, 2.78, 31.92], [3.92, 9.02, 31.68], [1.24, 1.67, 30.42], [3.96, 9.86, 30.42], [-0.74, 2.91, 30.42], [-5.92, 7.72, 30.42], [-3.17, 8.49, 30.42], [3.93, 9.05, 29.14], [1.46, 2.8, 28.99], [-0.08, 14.19, 28.88], [-3.13, 5.38, 28.05], [-1.73, 4.12, 27.96], [-5.5, 7.59, 27.47], [-1.78, 2.96, 26.48], [0.63, 1.17, 26.48], [-3.98, 9.15, 26.45], [-2.73, 6.45, 26.49], [-0.1, 2.41, 27.01], [0.11, 0.87, 25.1], [-1.98, 3.79, 24.86], [-3.02, 5.24, 25.13]], "largest_force_eV_per_A": 0.066}, "notes_on_the_results": {"warnings": ["The crystals have begun to react or mix, and the values include that. These atoms have lost at least half of their shortest bonds to their own crystal, and are bonded to the other: 1 S of AgCu₂PS₄ (from Cu to Ga).", "Alone, the slab of Ga₃PO₇ has rearranged, moving an atom of Ga by 1.7 Å. Its bare levels are that slab's, and the work is measured against it."]}, "run_times": ["structure search with the learned potential PET-MAD and D3 (261 atoms): 1,227 s on 16 vCPUs (AMD EPYC).", "r²SCAN+rVV10 potentials and edges of a bulk crystal in our DFT code, 2 runs (11 to 16 atoms): 9 to 20 s each on 16 vCPUs (AMD EPYC).", "HSE06 band edges of a bulk crystal in our DFT code, 2 runs (11 to 16 atoms): 11 to 15 s each on 16 vCPUs (AMD EPYC).", "r²SCAN+rVV10 relaxation of a slab in our DFT code, 5 runs (96 to 261 atoms): 52 to 1,545 s each on 16 vCPUs (AMD EPYC, Intel Xeon).", "r²SCAN+rVV10 single point of a slab in our DFT code, 5 runs (96 to 261 atoms): 55 to 450 s each on 16 vCPUs (AMD EPYC, Intel Xeon)."]}